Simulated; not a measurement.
{"formula": "ZnAl2B28", "space_group": "P1", "property": "Seebeck coefficient against doping and temperature", "of": {"carriers": "holes"}, "method": {"name": "Boltzmann equation at a constant relaxation time, on HSE06's bands with spin–orbit coupling, as our own script fitted them to its levels and r²SCAN's", "program": "The DFT code and BoltzTraP2 26.3.1", "known_error": "In our tests on 16 doped crystals with gaps under 1 eV in r²SCAN, it missed 66 measured coefficients by 20 μV/K in the median, and nine in ten by under 70. Our checks add no k-points between the lines that a note describes, so a value can occasionally be off by several times what they show, above all where many bands cross near an edge, as in a supercell."}, "notes": ["But for a few atoms, the crystal's cell is nearly 2 copies of a smaller one. The smaller cell's bands and phonon branches are folded into this one's zone, so a gap may be direct, or a state or mode lie at Γ, only by that folding.", "Each mass is that of one parabolic band with as many holes and the same conductivity or Seebeck coefficient.", "The values without an axis are for grains of all orientations side by side. In so low a symmetry the axes are the conductivity's principal ones, which are found anew at each doping and temperature.", "While one sign of carrier conducts, the coefficient depends on how the relaxation time changes with energy, and not on its length. The second set of values has scattering in proportion to the density of states, which in doped crystals missed measurements by more, nearly always falling short, and sometimes had the wrong sign.", "The highest power factor is sought among the dopings of 10¹⁷ to 10²¹ per cm³ that give the coefficient the carriers' own sign, and leave the Fermi level within 0.5 eV of the gap.", "Doping only moves the Fermi level in the static crystal's bands, which is crude at 10²¹ per cm³. Phonon drag and polarons are left out, and whether the crystal can be so doped or so heated isn't calculated."], "caution": "Some of these results are doubtful; see the notes after them.", "structure": {"cell": {"a": 7.149, "b": 7.157, "c": 10.94, "alpha": 102.21, "beta": 101.45, "gamma": 111.52}, "sites": [["Zn", "1a", -0.0017, -0.0049, -0.0004], ["Zn", "1a", 0.221, 0.5614, 0.3164], ["Al", "1a", 0.5534, 0.2108, 0.6353], ["Al", "1a", 0.5727, 0.4926, 0.9044], ["Al", "1a", 0.6101, 0.792, 0.1664], ["Al", "1a", 0.9356, 0.5506, 0.5933], ["B", "1a", 0.1855, 0.2798, 0.4456], ["B", "1a", 0.1862, 0.1252, 0.289], ["B", "1a", 0.1877, 0.7792, 0.9471], ["B", "1a", 0.1876, 0.6219, 0.7904], ["B", "1a", 0.2078, 0.1363, 0.5639], ["B", "1a", 0.2097, 0.383, 0.8153], ["B", "1a", 0.2108, 0.6326, 0.0647], ["B", "1a", 0.2161, 0.8916, 0.3153], ["B", "1a", 0.2249, 0.394, 0.9831], ["B", "1a", 0.2311, 0.9004, 0.4836], ["B", "1a", 0.3475, 0.14, 0.4394], ["B", "1a", 0.3441, 0.6355, 0.9437], ["B", "1a", 0.3553, 0.2991, 0.7248], ["B", "1a", 0.3578, 0.0451, 0.0406], ["B", "1a", 0.356, 0.6994, 0.6933], ["B", "1a", 0.3554, 0.7989, 0.2247], ["B", "1a", 0.3586, 0.2029, 0.1978], ["B", "1a", 0.3588, 0.5456, 0.5398], ["B", "1a", 0.393, 0.3113, 0.0667], ["B", "1a", 0.3991, 0.8162, 0.5673], ["B", "1a", 0.495, 0.0405, 0.1959], ["B", "1a", 0.499, 0.5384, 0.6934], ["B", "1a", 0.549, 0.2133, 0.9846], ["B", "1a", 0.5559, 0.6982, 0.3258], ["B", "1a", 0.552, 0.4642, 0.2344], ["B", "1a", 0.5529, 0.9631, 0.7365], ["B", "1a", 0.5551, 0.1981, 0.8238], ["B", "1a", 0.5577, 0.7201, 0.4864], ["B", "1a", 0.6171, 0.5483, 0.5658], ["B", "1a", 0.6192, 0.0471, 0.0656], ["B", "1a", 0.6185, 0.7934, 0.8147], ["B", "1a", 0.6225, 0.2942, 0.3152], ["B", "1a", 0.6236, 0.3122, 0.4754], ["B", "1a", 0.6195, 0.8115, 0.9761], ["B", "1a", 0.6756, 0.4692, 0.1083], ["B", "1a", 0.6812, 0.9744, 0.6068], ["B", "1a", 0.7767, 0.1959, 0.2339], ["B", "1a", 0.7803, 0.7021, 0.7341], ["B", "1a", 0.8166, 0.2142, 0.5729], ["B", "1a", 0.8137, 0.3061, 0.1024], ["B", "1a", 0.8159, 0.4635, 0.2597], ["B", "1a", 0.8145, 0.967, 0.7623], ["B", "1a", 0.8162, 0.8123, 0.6056], ["B", "1a", 0.82, 0.715, 0.0749], ["B", "1a", 0.8269, 0.3747, 0.8569], ["B", "1a", 0.8264, 0.874, 0.362], ["B", "1a", 0.9442, 0.1133, 0.3181], ["B", "1a", 0.9497, 0.6162, 0.8177], ["B", "1a", 0.9583, 0.1241, 0.4848], ["B", "1a", 0.9628, 0.6223, 0.9848], ["B", "1a", 0.962, 0.3723, 0.7379], ["B", "1a", 0.9657, 0.8775, 0.239], ["B", "1a", 0.9837, 0.3853, 0.0102], ["B", "1a", 0.9854, 0.2295, 0.8558], ["B", "1a", 0.9883, 0.7316, 0.3535], ["B", "1a", 0.9905, 0.8848, 0.5109]], "relaxed_in": "r²SCAN", "starting_structure": "a guess, made by putting other elements into another crystal's structure, and relaxing or resizing it with learned potentials"}, "values": {"net_doping_per_cm3": [1e+18, 1e+19, 1e+20, 1e+21], "seebeck_coefficient_microvolt_per_K": {"300 K": [574, 377, 190, 53], "600 K": [662, 464, 269, 94], "900 K": [684, 509, 312, 126]}, "seebeck_coefficient_with_scattering_by_density_of_states_microvolt_per_K": {"300 K": [518, 322, 140, 16], "600 K": [608, 410, 217, 56], "900 K": [625, 460, 265, 87]}, "seebeck_coefficient_by_axis_microvolt_per_K": {"best conducting": {"300 K": [577, 380, 193, 53], "600 K": [662, 464, 269, 91], "900 K": [686, 507, 310, 121]}, "second": {"300 K": [557, 360, 172, 42], "600 K": [643, 445, 250, 86], "900 K": [668, 497, 301, 124]}, "third": {"300 K": [610, 413, 222, 68], "600 K": [694, 496, 299, 112], "900 K": [704, 533, 335, 140]}}, "conductivity_over_relaxation_time_1e18_per_ohm_m_s": {"300 K": [0.026, 0.26, 2.5, 18], "600 K": [0.021, 0.21, 2.0, 16], "900 K": [0.017, 0.17, 1.7, 13]}, "conductivity_over_relaxation_time_by_axis_1e18_per_ohm_m_s": {"best conducting": {"300 K": [0.04, 0.4, 3.8, 28], "600 K": [0.032, 0.32, 3.1, 24], "900 K": [0.027, 0.26, 2.6, 21]}, "second": {"300 K": [0.029, 0.28, 2.5, 14], "600 K": [0.019, 0.19, 1.8, 12], "900 K": [0.015, 0.15, 1.4, 11]}, "third": {"300 K": [0.01, 0.1, 1.1, 11], "600 K": [0.011, 0.11, 1.1, 10], "900 K": [0.01, 0.1, 1.0, 9.2]}}, "undoped_seebeck_coefficient_microvolt_per_K": {"600 K": -116, "900 K": -94}, "undoped_seebeck_coefficient_with_scattering_by_density_of_states_microvolt_per_K": {"600 K": -347, "900 K": -267}, "undoped_seebeck_coefficient_by_axis_microvolt_per_K": {"best conducting": {"600 K": -90, "900 K": -79}, "second": {"600 K": -251, "900 K": -215}, "third": {"600 K": 66, "900 K": 76}}, "undoped_conductivity_over_relaxation_time_1e18_per_ohm_m_s": {"600 K": 4e-05, "900 K": 0.0039}, "undoped_conductivity_over_relaxation_time_by_axis_1e18_per_ohm_m_s": {"best conducting": {"600 K": 6e-05, "900 K": 0.0057}, "second": {"600 K": 4e-05, "900 K": 0.0038}, "third": {"600 K": 2.1e-05, "900 K": 0.0022}}, "undoped_carriers_of_each_sign_per_cm3": {"600 K": 860000000000000.0, "900 K": 1e+17}, "fermi_level_below_the_valence_band_top_eV": {"300 K": [-0.11, -0.05, 0.02, 0.16], "600 K": [-0.28, -0.16, -0.03, 0.14], "900 K": [-0.47, -0.29, -0.11, 0.11]}, "conductivity_mass_in_electron_masses": {"300 K": [1.1, 1.1, 1.1, 1.6], "600 K": [1.3, 1.3, 1.4, 1.8], "900 K": [1.7, 1.7, 1.7, 2.1]}, "seebeck_mass_in_electron_masses": {"300 K": [1.9, 1.9, 1.9, 1.8], "600 K": [1.8, 1.8, 1.8, 1.7], "900 K": [1.8, 1.8, 1.7, 1.6]}, "highest_power_factor_over_relaxation_time_1e10_W_per_m_K2_s": {"300 K": 9.5, "600 K": 19, "900 K": 24}, "doping_at_that_power_factor_per_cm3": {"300 K": 2e+20, "600 K": 3e+20, "900 K": 5e+20}, "seebeck_coefficient_at_that_power_factor_microvolt_per_K": {"300 K": 149, "600 K": 171, "900 K": 179}, "gap_of_these_bands_eV": 1.27}, "ground_state": {"method": "r²SCAN", "program": "dft", "energy_above_hull_meV_per_atom": 0, "magnetic_order": "none"}, "notes_on_the_results": {"notes": ["The bands are r²SCAN's, corrected by a fit to HSE06's own levels at 36 k-points. Near the edges the fit misses a point that is left out of it by about 4 meV, on average.", "The bands have a gap of 1.27 eV, against a gap of 0.83 eV in r²SCAN with spin–orbit coupling.", "Within 0.3 eV of their top, the valence bands have maxima at a point near k = (−0.43, 0.4, 0.25) (2 valleys), at the zone-boundary point k = (0.5, −0.5, 0.5) (one valley, 0.09 eV lower) and at a point near k = (−0.58, 0.4, 0.11) (2 valleys, 0.28 eV lower). Here k is in the reciprocal axes of the conventional cell. Valleys with a barrier of under 15 meV between them count as one. Where two bands cross, the interpolation can make the crossing look like a valley.", "The sums count the calculated bands' states within 1.2 eV of the band edges, with BoltzTraP2's limit on the Fermi function's argument (fd._FD_XMAX) set to 60. For the second set, our script finds the mean squared velocity at each energy in bins of 0.005 meV, on up to eight randomly shifted k-meshes.", "BoltzTraP2 interpolated the bands from 2,276 k-points that symmetry leaves distinct, and misses further points near the edges by about 1 meV. The crystal's lattice planes lie up to 10.2 Å apart, so each k-point near a band edge was put on a line of 16 across the zone, at right angles to those planes. As a check, the sums were repeated with lines of half as many, and with a Fourier series that is smoother from one line to the next, each time with other random shifts. That changes the given tables of Seebeck coefficients and conductivities by 2% or less, with a coefficient's size taken as at least 86 μV/K and at most 500.", "The undoped crystal's own electrons and holes change the coefficient by 10 μV/K or more up to 10¹⁸ per cm³ at 900 K, and the second set's often at heavier doping and lower temperature too. Those values hang on the gap, and on giving electrons and holes the same relaxation time.", "The undoped values hang on the gap, and the coefficient above all on the assumption that electrons and holes have the same relaxation time. At 600 K they hold only for a perfect crystal, since a real one's defects can outnumber so few carriers. At 300 K so few carriers cross the gap that they aren't given.", "The remaining notes are on the crystal's structure and ground state.", "At its size, the gap in r²SCAN is typically 20 to 40% too narrow, by our tests, and can be under half the real one."]}, "run_times": {"this_property": ["r²SCAN+SOC single point with band energies, 9 runs (62 atoms, 48 k-points): from 97 s (bands at 9 k-points) to 5.9 min (bands at 77 k-points) on 16 vCPUs (Intel Xeon), summing to 27 min.", "Gaussian-process model of a hybrid's correction to the bands, 3 runs: 3 to 4 s each on 4 vCPUs (AMD EPYC), summing to 10 s.", "HSE06+SOC single point with band energies, 4 runs (62 atoms, 8 k-points, light settings): from 3.0 min to 4.8 min (both of those: bands at 9 k-points) on 32 vCPUs, summing to 16 min.", "r²SCAN+SOC single point with band energies, 25 runs (62 atoms, 48 k-points): from 3.5 min to 36 min (both of those: bands at 75 k-points) on 16 vCPUs (Intel Xeon), summing to 3.2 h.", "BoltzTraP2, band interpolation and Boltzmann transport, 3 runs (62 atoms, 22 bands): from 20 s (1,140 irreducible k-points) to 45 s (2,276 irreducible k-points) on 4 vCPUs, summing to 1.8 min.", "BoltzTraP2, band interpolation and search for valleys (62 atoms, 22 bands, 408 irreducible k-points): 3 s on 4 vCPUs (Intel Xeon).", "Together these used 67 vCPU-hours."]}}